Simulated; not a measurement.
{"series": "Adsorption of WCl5 on the bare nonpolar faces of hexagonal semiconductors", "what_changes": "the compound", "about": "These values are gathered from the members' own records, and the series may have further members that aren't given here. A pair of members is compared in the methods that have both. The methods disagree on it if two put it in opposite orders, each by more than any stated margin, and it's otherwise too close to tell if one is within that margin. Signs are counted likewise. A percentage is null where the mean size is within the margin. Agreement between methods doesn't show that they're right.", "quantities": [{"quantity": "adsorption energy, in eV", "methods_and_checks": ["Plane-wave PAW DFT, with one adsorbate in a periodic slab's cell. A learned potential proposed the poses, r²SCAN+rVV10 relaxed the best, and the other functionals took its lowest structure, which they relaxed again on metals and left as it was elsewhere, so another form may be lower in them. Each value is for the lowest structure found in which the adsorbate stays whole, counted from the clean slab and the free adsorbate, and is negative for binding. A member that reacted in every start, or in effect in its lowest structure, is missing. Reactions weren't searched for and no barrier was calculated, so a member with no remark on a lower product may be only metastable too. Members can also differ in their cell, as each one's coverage shows, and unlike surfaces in their slab's thickness and in how fully they're ended."], "members": [{"member": "bare AlN(10-10)", "note": "1.1 per nm²; W bonded to the surface's N at 2.06 Å; the search also met a lower product of a reaction, at -6.48 eV in r²SCAN+rVV10; its class is unchecked against measurements", "r²SCAN+rVV10": -5.72, "rev-vdW-DF2": -5.28, "RPBE-D3": -5.26, "HSE06-D3": -6.21, "ωB97M-V": -5.87}, {"member": "bare GaN(10-10)", "note": "1.0 per nm²; W bonded to the surface's N at 2.07 Å; the search also met a lower product of a reaction, at -4.64 eV in r²SCAN+rVV10; its class is unchecked against measurements", "r²SCAN+rVV10": -4.4, "rev-vdW-DF2": -3.89, "RPBE-D3": -3.78, "HSE06-D3": -4.8, "ωB97M-V": -4.61}, {"member": "bare wurtzite ZnO(10-10)", "note": "0.7 per nm²; W bonded to the surface's O at 1.88 Å, with 1 Zn–O bond of the slab opened; its class is unchecked against measurements", "r²SCAN+rVV10": -3.77, "rev-vdW-DF2": -3.24, "RPBE-D3": -3.16, "HSE06-D3": -3.93, "ωB97M-V": -4.0}], "agreement": {"margin": 0.05, "all methods": {"on_each_member's_sign": {"agree": 3, "disagree": 0}, "on_each_pair's_order": {"agree": 3, "disagree": 0}}, "rev-vdW-DF2 against r²SCAN+rVV10": {"on_each_member's_sign": {"agree": 3, "disagree": 0}, "on_each_pair's_order": {"agree": 3, "disagree": 0}, "mean_difference": 0.493, "mean_absolute_difference_as_percent_of_the_mean_size": 10.7, "mean_absolute_difference_in_changes_between_members_as_percent_of_their_mean_size": 4.6}, "RPBE-D3 against r²SCAN+rVV10": {"on_each_member's_sign": {"agree": 3, "disagree": 0}, "on_each_pair's_order": {"agree": 3, "disagree": 0}, "mean_difference": 0.563, "mean_absolute_difference_as_percent_of_the_mean_size": 12.2, "mean_absolute_difference_in_changes_between_members_as_percent_of_their_mean_size": 8.2}, "HSE06-D3 against r²SCAN+rVV10": {"on_each_member's_sign": {"agree": 3, "disagree": 0}, "on_each_pair's_order": {"agree": 3, "disagree": 0}, "mean_difference": -0.35, "mean_absolute_difference_as_percent_of_the_mean_size": 7.6, "mean_absolute_difference_in_changes_between_members_as_percent_of_their_mean_size": 16.9}, "ωB97M-V against r²SCAN+rVV10": {"on_each_member's_sign": {"agree": 3, "disagree": 0}, "on_each_pair's_order": {"agree": 3, "disagree": 0}, "mean_difference": -0.197, "mean_absolute_difference_as_percent_of_the_mean_size": 4.2, "mean_absolute_difference_in_changes_between_members_as_percent_of_their_mean_size": 4.1}}}]}